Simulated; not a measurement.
{"formula": "LaVGe", "space_group": "P4/nmm", "property": "magnetocrystalline anisotropy and orbital moments", "method": {"name": "r²SCAN with spin–orbit coupling, in the projected form, by second variation, summed by tetrahedra", "program": "dft", "known_error": "On 20 ferromagnetic metals in our tests, given their measured structures and orders, it had the measured easy direction for 16 and the anisotropy constant within a factor of two for 10, but another order can reverse its sign. r²SCAN has no unique form for spins that can tilt. On 60 random magnets with small cells, in the DFT code but with smearing, older PAW data and coarser k-meshes, the spin–orbit part in its multicollinear form, which we trust less, differed from the projected form's by a median of 21%, and had the other sign for 6. In the projected form, second variation came within 10% of self-consistent runs for 56 of the 58 of those that had both."}, "notes": ["In the calculated order, spins are opposed in all of the V–V pairs at 2.86 Å and in none at 4.05 Å. The real crystal's pattern can be another.", "The anisotropy is for 0 K, and includes the dipolar energy. We haven't tested the orbital moments against measurements.", "The remaining notes are on the crystal's structure and ground state.", "r²SCAN can give a metal moments that are too large, or that the real one lacks, and can choose the wrong order.", "r²SCAN's large moments on V made several metals' volumes over 5% too large in our tests."], "caution": "The crystal's structure or ground state is in some doubt; see the notes after the results.", "values": {"anisotropy_constant_MJ_per_m3": 0.12, "anisotropy_energy_meV_per_magnetic_atom": 0.052, "easy_axis": "a", "hard_axis": "b", "direction_is_clear_of_the_k_point_error": true, "orbital_moments_μB": {"spins along a": {"La": -0.014, "V": -0.041}, "spins along c": {"La": -0.014, "V": -0.035}}}, "structure": {"origin_choice": 2, "cell": {"a": 4.048, "c": 8.278}, "sites": [["La", "2c", 0.25, 0.25, 0.3476], ["V", "2a", 0.75, 0.25, 0], ["Ge", "2c", 0.25, 0.25, 0.7968]], "relaxed_in": "r²SCAN", "starting_structure": "a guess, made by putting other elements into a structure that a learned potential had relaxed, and scaling its cell"}, "ground_state": {"method": "r²SCAN", "program": "dft", "energy_above_hull_meV_per_atom": 141, "magnetic_order": "antiferromagnetic"}, "notes_on_the_results": {"notes": ["Spin–orbit coupling is added to the collinear state by second variation. In r²SCAN the spin moments within atomic spheres are La ±0.21, V ±1.67 μB.", "The easiest direction is a. Spins along c cost 0.052 meV per magnetic atom more, and along b, the hardest, 0.066. The barrier between the first two is K = 0.123 MJ/m³, to within about 0.050 from the k-points and how they are summed. The order has less symmetry than the crystal, and these directions are for one of its domains.", "In meV per magnetic atom, the energy along c less that along a is made of +0.0353 from spin–orbit coupling in second variation with smearing, +0.0284 from removing the smearing and −0.0115 from the dipolar fields between the atoms (without a sample's shape). Half the change in each element's spin–orbit energy is La +0.0576, V −0.0242, Ge −0.0006. That splits what two elements cause together equally between them, and would add up to the first part if second order were exact. The shares leave out what removing the smearing adds, so they are at best a rough guide to which element causes the anisotropy.", "Orbital moments are means over a site's atoms, projected on orthogonalised (Löwdin) atomic orbitals, in second variation, and positive where parallel to the atom's spin.", "The dipolar part is summed over the spin density of the run without spin–orbit coupling. It leaves out each atom's field on itself, taking an atom to be all the points that lie nearest to it. With touching spheres as the atoms, it would be −0.013 meV per magnetic atom, in place of −0.012.", "In its projected form, r²SCAN sees the spin density only along the direction that is being tested, so a tilt of the spins away from that direction has no exchange field.", "The finest k-mesh has 1,344 points. The directions' energies are summed on it by tetrahedra, which have no smearing but converge more slowly with the k-mesh. The density, the spin and orbital moments and the elements' shares have a Gaussian smearing of 0.1 eV. The PAW data and the cutoff, of 429 eV, are the defaults of the DFT code.", "The remaining notes are on the crystal's structure and ground state.", "In its magnetic order, a distortion strains the crystal by up to 1.0%, which is averaged out in the structure that is given."]}, "run_times": {"this_property": ["r²SCAN single point (12 atoms, 168 k-points, spin-polarised): 50 s on 8 vCPUs (Intel Xeon).", "NumPy and SciPy, dipolar sum over the spin density: 6 s on 8 vCPUs (Intel Xeon).", "r²SCAN single point with force-theorem magnetic anisotropy, continued from the converged state (12 atoms, 168 k-points, 1,344-point k-mesh for the non-self-consistent bands, spin-polarised): 6.0 min on 8 vCPUs (Intel Xeon).", "Together these used 56 vCPU-minutes."]}}